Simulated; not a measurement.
{"formula": "FrCrTe2", "space_group": "R3m", "property": "effective masses", "method": {"name": "r²SCAN+rVV10 without spin–orbit coupling or phonons, as the bare bands' conductivity masses, averaged over each edge's carriers at 300 K", "program": "The DFT code and BoltzTraP2 26.3.1", "known_error": "We have no test on magnets, whose masses depend strongly on the functional."}, "notes": ["A carrier's mass is the harmonic mean over directions.", "The distance to the next band is the least at one k-point, among the states within 0.1 eV of the edge.", "Spin–orbit coupling on its heavy atoms can change the masses markedly.", "Spin–orbit coupling splits a degenerate valence top, and can make the holes' density-of-states mass lighter.", "The moments are held in their order, which a real crystal may have lost at 300 K. Another order, even of nearly the same energy, can halve or double a heavy mass.", "Values are capped at 50 mₑ. A heavier mass is only rough, and the interpolation's noise can make it far too light.", "The remaining notes are on the crystal's structure and ground state.", "Nearly all the compounds of Fr from which the hull is built are copies of like elements' compounds, so a missing competing phase is likelier than usual.", "Without a U, the gap in r²SCAN+rVV10 of a compound with moments on an open d shell can be several times too narrow.", "With spin–orbit coupling a gap in r²SCAN+rVV10 is usually too narrow, so it needn't be nearer the real one than the gap without.", "r²SCAN+rVV10 can choose the wrong magnetic order, or give one to a crystal that really has none."], "caution": "The crystal's structure or ground state is in some doubt; see the notes after the results.", "structure": {"cell": {"a": 4.174, "c": 26.199}, "sites": [["Fr", "3a", 0, 0, 0], ["Cr", "3a", 0, 0, 0.1679], ["Te", "3a", 0, 0, 0.5552], ["Te", "3a", 0, 0, 0.7801]], "relaxed_in": "r²SCAN+rVV10", "starting_structure": "a guess, made by putting other elements into another crystal's structure, with its cell estimated from like compounds, by learned potentials and a fit to DFT's volumes"}, "values": {"electron_mass_mₑ": 1.2, "electron_masses_by_direction_mₑ": {"in the ab plane": 0.78, "along c": 42}, "electron_density_of_states_mass_mₑ": 6.6, "effective_density_of_conduction_states_at_300_K_per_cm3": 4.2e+20, "distance_to_the_next_conduction_band_of_its_spin_eV": 0.17, "hole_mass_mₑ": 0.95, "hole_masses_by_direction_mₑ": {"in the ab plane": 0.64, "along c": "over 50"}, "hole_density_of_states_mass_mₑ": 2.1, "effective_density_of_valence_states_at_300_K_per_cm3": 7.7e+19, "distance_to_the_next_valence_band_of_its_spin_eV": 0.0}, "ground_state": {"method": "r²SCAN+rVV10", "program": "dft", "energy_above_hull_meV_per_atom": 0, "magnetic_order": "antiferromagnetic", "kind_of_order_is_decided_in_this_method": false}, "notes_on_the_results": {"notes": ["Holes: 0.64 mₑ in the ab plane and 63 along c, with a harmonic mean of 0.95. Their density-of-states mass, with all bands and valleys, is 2.11 mₑ. Two bands of one spin meet at the edge, to within 5 meV.", "The magnetic cell is twice as large as the crystal's primitive cell. That folds the bands, so the next band can be the same one, brought from another wavevector.", "The remaining notes are on the crystal's structure and ground state.", "The magnetic order is undecided, since the lowest states are too close to rank with confidence.", "The gap depends on the order: in r²SCAN+rVV10 and on the same k-points, another state, with a net moment of 3.0 μB per formula unit, has a gap that is 0.10 eV narrower."]}, "run_times": {"this_property": ["r²SCAN+rVV10 single point with band energies, 6 runs (8 atoms, 196 k-points, spin-polarised): from 72 s (bands at 28 k-points) to 2.6 min (bands at 320 k-points) on 16 vCPUs (Intel Xeon), summing to 12 min.", "r²SCAN+rVV10 single point with band energies (8 atoms, 196 k-points, bands at 2 k-points, spin-polarised): 1.8 min on 4 vCPUs (Intel Xeon).", "BoltzTraP2, band interpolation and Boltzmann transport (8 atoms, 14 bands, 686 irreducible k-points): 21 s on 4 vCPUs (AMD EPYC).", "Together these used 3.5 vCPU-hours."]}}